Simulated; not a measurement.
{"series": "Single impacts of Ar at 25 eV on Si₀.₅Ge₀.₅(100), along the normal, aimed at a point 0.1 Å from the middle of the widest gap between the top atoms", "what_changes": "the surface's ending or coverage, and with it the atoms at the aim", "about": "These values are gathered from the members' own records, and the series may have further members that aren't given here. A pair of members is compared in the methods that have both. The methods disagree on it if two put it in opposite orders, each by more than any stated margin, and it's otherwise too close to tell if one is within that margin. Signs are counted likewise. A percentage is null where the mean size is within the margin. Agreement between methods doesn't show that they're right.", "quantities": [{"quantity": "the share of its energy that the projectile takes away, in %", "methods_and_checks": ["Each value is from one trajectory of a neutral atom into a slab at rest, by Born–Oppenheimer dynamics in VASP in the functional that is named. It hasn't been checked against measurements. The periodic cells are small, which can change what leaves and the damage. Such cells were tested against much larger ones with Ar, on a learned potential. Where either cell lost an atom off its top, both lost as many in about 70%. The counts of broken bonds differed by 28% of their mean. Bonds are judged by distance."], "members": [{"member": "Si₀.₅Ge₀.₅(100)-(2×1), with one Cl on each dimer atom", "note": "In r²SCAN: The Ar is reflected, and keeps 2.66 eV (10.6% of its energy). Nothing else leaves within 397 fs. Once relaxed, atoms of the slab that have moved by over 1 Å: 1 Ge (it began 2.6 Å beneath the host's top). The furthest move is 4.45 Å. Bonds between its remaining atoms that are broken: 3 Ge–Ge. New ones: 6 Ge–Si and 2 Ge–Ge (2.37 to 2.85 Å). Its own record lists a doubt.", "r²SCAN": 10.6}, {"member": "bare Si₀.₅Ge₀.₅(100), with buckled dimers (p(2×2))", "note": "In r²SCAN: The Ar is reflected, and keeps 6.71 eV (26.8% of its energy). Nothing else leaves within 527 fs. Once relaxed, atoms of the slab that have moved by over 1 Å: 1 Ge and 1 Si (the deepest began 4.4 Å beneath the host's top). The furthest move is 2.50 Å. Bonds between its remaining atoms that are broken: 3 Si–Si and 3 Ge–Ge. New ones: 6 Ge–Si (2.41 to 2.43 Å). That is only a rearrangement, within 0.2 eV of the untouched slab's energy.", "r²SCAN": 26.8}]}, {"quantity": "the projectile's greatest depth beneath the top layer of Si and Ge atoms, in Å", "methods_and_checks": ["Each value is from one trajectory of a neutral atom into a slab at rest, by Born–Oppenheimer dynamics in VASP in the functional that is named. It hasn't been checked against measurements. That layer's height is the one above which the slab at rest has about one such atom per 30 Å²."], "members": [{"member": "Si₀.₅Ge₀.₅(100)-(2×1), with one Cl on each dimer atom", "note": "Its highest Si, which is bonded to 3 Ge and 1 Cl, lies 0.0 Å above that layer, and its highest atom of any kind 2.1 Å. Its own record lists a doubt.", "r²SCAN": 1.13}, {"member": "bare Si₀.₅Ge₀.₅(100), with buckled dimers (p(2×2))", "note": "Its highest Ge, which is bonded to 2 Ge and 1 Si, lies 0.9 Å above that layer, and its highest atom of any kind 0.9 Å."}]}, {"quantity": "the greatest kinetic energy of any of the slab's atoms, in eV", "methods_and_checks": ["Each value is from one trajectory of a neutral atom into a slab at rest, by Born–Oppenheimer dynamics in VASP in the functional that is named. It hasn't been checked against measurements."], "members": [{"member": "Si₀.₅Ge₀.₅(100)-(2×1), with one Cl on each dimer atom", "note": "Its own record lists a doubt.", "r²SCAN": 11.67}, {"member": "bare Si₀.₅Ge₀.₅(100), with buckled dimers (p(2×2))", "r²SCAN": 8.1}]}, {"quantity": "the potential energy at the step with the greatest force on the projectile, in eV", "methods_and_checks": ["Single points in VASP on structures from one r²SCAN trajectory for each member, counted from the slab at rest and the projectile far away. All the methods share those structures, and what an impact leaves is partly chance, so their agreement doesn't make a jump between members a trend. No such energy has been checked against a measurement."], "members": [{"member": "Si₀.₅Ge₀.₅(100)-(2×1), with one Cl on each dimer atom", "note": "Its own record lists a doubt.", "r²SCAN": 17.7, "r²SCAN+rVV10": 17.47, "PBEsol": 16.63, "RPBE": 18.33}, {"member": "bare Si₀.₅Ge₀.₅(100), with buckled dimers (p(2×2))", "r²SCAN": 15.56, "r²SCAN+rVV10": 15.34, "PBEsol": 14.47, "RPBE": 16.08}], "agreement": {"margin": 0.2, "all methods": {"on_each_member's_sign": {"agree": 2, "disagree": 0}, "on_each_pair's_order": {"agree": 1, "disagree": 0}}, "r²SCAN+rVV10 against r²SCAN": {"on_each_member's_sign": {"agree": 2, "disagree": 0}, "on_each_pair's_order": {"agree": 1, "disagree": 0}, "mean_difference": -0.225, "mean_absolute_difference_as_percent_of_the_mean_size": 1.4, "mean_absolute_difference_in_changes_between_members_as_percent_of_their_mean_size": 0.5}, "PBEsol against r²SCAN": {"on_each_member's_sign": {"agree": 2, "disagree": 0}, "on_each_pair's_order": {"agree": 1, "disagree": 0}, "mean_difference": -1.08, "mean_absolute_difference_as_percent_of_the_mean_size": 6.5, "mean_absolute_difference_in_changes_between_members_as_percent_of_their_mean_size": 0.9}, "RPBE against r²SCAN": {"on_each_member's_sign": {"agree": 2, "disagree": 0}, "on_each_pair's_order": {"agree": 1, "disagree": 0}, "mean_difference": 0.575, "mean_absolute_difference_as_percent_of_the_mean_size": 3.5, "mean_absolute_difference_in_changes_between_members_as_percent_of_their_mean_size": 5.1}}}, {"quantity": "the lasting energy of the relaxed slab and of all that left it, in eV", "methods_and_checks": ["Single points in VASP on structures from one r²SCAN trajectory for each member, counted from the slab at rest and the projectile far away. All the methods share those structures, and what an impact leaves is partly chance, so their agreement doesn't make a jump between members a trend. No such energy has been checked against a measurement. The periodic cells are small, which can change what leaves and the damage. Such cells were tested against much larger ones with Ar, on a learned potential. Where either cell lost an atom off its top, both lost as many in about 70%. The counts of broken bonds differed by 28% of their mean. Bonds are judged by distance."], "members": [{"member": "Si₀.₅Ge₀.₅(100)-(2×1), with one Cl on each dimer atom", "note": "One k-point couples the damage to its periodic images, so each method's value includes +0.31 eV, by which a shifted 2×2 mesh changes r²SCAN's on the same structures. Its own record lists a doubt.", "r²SCAN": 6.92, "r²SCAN+rVV10": 6.88, "PBEsol": 5.88, "RPBE": 6.06}, {"member": "bare Si₀.₅Ge₀.₅(100), with buckled dimers (p(2×2))", "note": "One k-point couples the damage to its periodic images, so each method's value includes +0.05 eV, by which a shifted 2×2 mesh changes r²SCAN's on the same structures.", "r²SCAN": 0.05, "r²SCAN+rVV10": 0.05, "PBEsol": 0.02, "RPBE": 0.1}], "agreement": {"margin": 0.3, "all methods": {"on_each_member's_sign": {"agree": 1, "disagree": 0, "too_close_to_tell": 1}, "on_each_pair's_order": {"agree": 1, "disagree": 0}}, "r²SCAN+rVV10 against r²SCAN": {"on_each_member's_sign": {"agree": 1, "disagree": 0, "too_close_to_tell": 1}, "on_each_pair's_order": {"agree": 1, "disagree": 0}, "mean_difference": -0.02, "mean_absolute_difference_as_percent_of_the_mean_size": 0.6, "mean_absolute_difference_in_changes_between_members_as_percent_of_their_mean_size": 0.6}, "PBEsol against r²SCAN": {"on_each_member's_sign": {"agree": 1, "disagree": 0, "too_close_to_tell": 1}, "on_each_pair's_order": {"agree": 1, "disagree": 0}, "mean_difference": -0.535, "mean_absolute_difference_as_percent_of_the_mean_size": 15.4, "mean_absolute_difference_in_changes_between_members_as_percent_of_their_mean_size": 14.7}, "RPBE against r²SCAN": {"on_each_member's_sign": {"agree": 1, "disagree": 0, "too_close_to_tell": 1}, "on_each_pair's_order": {"agree": 1, "disagree": 0}, "mean_difference": -0.405, "mean_absolute_difference_as_percent_of_the_mean_size": 13.1, "mean_absolute_difference_in_changes_between_members_as_percent_of_their_mean_size": 13.2}}}]}